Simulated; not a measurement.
{"solid": "RhF3", "about": "A crystal that was tested as a rival to conductors in their atomic layer deposition. It may be unstable, or no solid at these temperatures. It was relaxed from a database's structure, with no shaking. No other forms were searched, so this needn't be the lowest or the usual one.", "method": "Plane-wave PAW DFT, with no Hubbard U or spin–orbit coupling. rev-vdW-DF2 made the structures, and the other functionals are single points on those. Each energy had a search for lower electronic states, and is extrapolated to no smearing. optB88-vdW is close kin to rev-vdW-DF2, so their agreement shows little, and RPBE has no dispersion, which leaves layered and molecular crystals strained or unbound. Every functional's thermal terms come from rev-vdW-DF2's harmonic phonons (by phonopy), at a fixed volume, with no electronic, magnetic or configurational entropy. Melting, sublimation and other changes of phase are ignored.", "lab_check": "This sort of solid hasn't been checked against measurements here.", "formation_in_eV_an_atom": {"from": "solid Rh and F₂ as an ideal gas at 1 bar", "static_energy": {"rev-vdW-DF2": -1.605, "r²SCAN+rVV10": -1.837, "optB88-vdW": -1.702, "RPBE": -1.408}, "agreement_on_that": "The methods agree on the sign, and range over 0.43 eV an atom, or 26% of their mean.", "enthalpy_at_298_K": {"rev-vdW-DF2": -1.588, "r²SCAN+rVV10": -1.82, "optB88-vdW": -1.685, "RPBE": -1.39}, "free_energy_at_200_°C": {"rev-vdW-DF2": -1.278, "r²SCAN+rVV10": -1.51, "optB88-vdW": -1.375, "RPBE": -1.081}, "free_energy_at_300_°C": {"rev-vdW-DF2": -1.214, "r²SCAN+rVV10": -1.446, "optB88-vdW": -1.311, "RPBE": -1.017}, "free_energy_at_400_°C": {"rev-vdW-DF2": -1.152, "r²SCAN+rVV10": -1.383, "optB88-vdW": -1.249, "RPBE": -0.954}}, "in_rev-vdW-DF2": {"space_group": "R-3c (167)", "volume_in_Å³_an_atom": 11.83, "shortest_distances_in_Å": {"F–F": 2.797, "F–Rh": 1.994}, "structure": {"cell": {"a_Å": 5.362, "b_Å": 5.362, "c_Å": 5.362, "alpha": 54.356, "beta": 54.356, "gamma": 54.356}, "fractional_positions": "Rh 0.5000 0.5000 0.5000; Rh 0.0000 0.0000 0.0000; F 0.9184 0.2500 0.5816; F 0.5816 0.9184 0.2500; F 0.7500 0.4184 0.0816; F 0.4184 0.0816 0.7500; F 0.0816 0.7500 0.4184; F 0.2500 0.5816 0.9184"}, "phonons": {"atoms_in_the_supercell": 48, "highest_in_cm⁻¹_with_no_LO–TO_splitting": 541, "zero_point_energy_in_eV_an_atom": 0.06, "entropy_at_298_K_in_J/K_a_mole_of_formula_units": 81.3}}, "Kohn–Sham_gap_in_eV_on_the_k-mesh,_which_can_miss_the_band_edges_or_a_crossing": {"rev-vdW-DF2": 0.89, "r²SCAN+rVV10": 1.35, "optB88-vdW": 0.94, "RPBE": 0.92}, "run_times": ["rev-vdW-DF2 relaxation of a crystal (8 atoms): 6 s on 16 vCPUs (AMD EPYC).", "rev-vdW-DF2 single point, with a search for lower electronic states (8 atoms): 9 s on 16 vCPUs (AMD EPYC).", "r²SCAN+rVV10 single point, with a search for lower electronic states (8 atoms): 15 s on 16 vCPUs (AMD EPYC).", "optB88-vdW single point, with a search for lower electronic states (8 atoms): 8 s on 16 vCPUs (AMD EPYC).", "RPBE single point, with a search for lower electronic states (8 atoms): 7 s on 16 vCPUs (AMD EPYC).", "rev-vdW-DF2 forces for phonopy's finite displacements, in the DFT code (48 atoms): 45 s on 16 vCPUs (AMD EPYC)."]}